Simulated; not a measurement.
{"formula": "NaSr3RhO6", "space_group": "R-3c", "property": "Bader charges", "method": {"name": "r²SCAN, with Bader's analysis of the density", "program": "our DFT code", "known_error": "In our tests on over 100 crystals, our DFT code's and VASP's mean charges of an element differed by 0.01 e in the median, and by about 0.3 e at most, in perchlorates, where our DFT code's match a calculation with all the electrons."}, "notes": ["Sites are numbered by element in the order of the structure's list, and are given only where an element's atoms differ by 0.05 e or more.", "A range is over the atoms of one site, which the magnetic order or its distortion makes unlike.", "A Bader charge is not an oxidation state: in a salt it's usually smaller, and in an alloy it also counts how the atoms share the space.", "Our own script averages the atoms' charges, and gives any maximum of the density on a bond between two like atoms of a non-metal or metalloid to those atoms.", "Electrons between the atoms, as in an electride, count as an atom's unless the density has a maximum there.", "The remaining notes are on the crystal's structure and ground state.", "Without a U, r²SCAN can turn an insulating oxide or halide with moments into a metal.", "r²SCAN can give a metal moments that are too large, or that the real one lacks, and can choose the wrong order."], "caution": "The crystal's structure or ground state is in some doubt; see the notes after the results.", "values": {"mean_charges_e": {"Na": 0.86, "Sr": 1.59, "Rh": 1.72, "O": -1.23}, "charges_of_unlike_sites_e": {"O": {"from": -1.25, "to": -1.19}}, "mean_basin_volumes_Å3": {"Na": 7.9, "Sr": 16.3, "Rh": 10.0, "O": 14.4}}, "structure": {"cell": {"a": 9.604, "c": 11.505}, "sites": [["Na", "6a", 0, 0, 0.25], ["Sr", "18e", 0.36, 0, 0.25], ["Rh", "6b", 0, 0, 0], ["O", "36f", 0.0229, 0.1784, 0.4]], "relaxed_in": "r²SCAN", "starting_structure": "a guess, made by putting other elements into another crystal's structure, and relaxing or resizing it with learned potentials"}, "ground_state": {"method": "r²SCAN", "program": "our DFT code", "energy_above_hull_meV_per_atom": 0, "magnetic_order": "ferromagnetic", "kind_of_order_is_decided_in_this_method": false}, "notes_on_the_results": {"notes": ["The remaining notes are on the crystal's structure and ground state.", "The magnetic order is undecided, since the lowest states are too close to rank with confidence.", "A distortion to a lower symmetry strains the crystal by up to 0.8% and shifts atoms by up to 0.04 Å, which is averaged out in the structure that is given.", "The ground state leaves out spin–orbit coupling, which is strong on Rh, and can change or remove the moments, and with them the order and any gap."]}, "run_times": {"this_property": ["Our DFT code, r²SCAN single point with Bader charges (88 atoms, 128 k-points, spin-polarised): 13 min on 32 vCPUs (Intel Xeon)."]}}